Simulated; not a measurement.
{"formula": "CrSnS3", "space_group": "R-3", "property": "a calculation that gave no result", "of": {"calculation": "the peeling of one layer"}, "method": {"name": "the peeling of one layer, for the crystal as relaxed in r²SCAN+rVV10", "program": "The DFT code for the ground state"}, "notes": ["Those differ slightly, which adds to the error of any difference between the runs, and can by itself fail a check.", "The remaining notes are on the crystal's structure and ground state.", "Without a U, the gap in r²SCAN+rVV10 of a compound with moments on an open d shell can be several times too narrow.", "r²SCAN+rVV10 can choose the wrong magnetic order, or give one to a crystal that really has none."], "caution": "The crystal's structure or ground state is in some doubt; see the notes after the results.", "structure": {"cell": {"a": 6.187, "c": 37.921}, "sites": [["Cr", "6c", 0, 0, 0.0899], ["Cr", "6c", 0, 0, 0.424], ["Sn", "6c", 0, 0, 0.2319], ["Sn", "6c", 0, 0, 0.3219], ["S", "18f", 0, 0.3405, 0.7215], ["S", "18f", 0.0016, 0.6339, 0.7933]], "relaxed_in": "r²SCAN+rVV10", "starting_structure": "a guess, made by putting other elements into a structure that a learned potential had relaxed, and scaling its cell"}, "ground_state": {"method": "r²SCAN+rVV10", "program": "dft", "energy_above_hull_meV_per_atom": 65, "magnetic_order": "antiferromagnetic", "kind_of_order_is_decided_in_this_method": false}, "notes_on_the_results": {"notes": ["One of the crystal's layers was to be taken out into vacuum, but its magnetic electrons settled in another state than they have in the crystal, so the two energies can't be compared.", "The remaining notes are on the crystal's structure and ground state.", "The crystal's relaxation began in space group R-3 with 10 atoms in the primitive cell, and didn't keep that symmetry.", "The magnetic order is undecided, since the lowest states are too close to rank with confidence.", "The pattern of the opposed spins is in doubt, since the order that was lowest in rougher runs seems to lack a change of structure by which the ground state gained."]}, "run_times": {"this_calculation": ["r²SCAN+rVV10 single point (40 atoms, 50 k-points, spin-polarised): 55 s on 16 vCPUs (AMD EPYC).", "r²SCAN+rVV10 single point (10 atoms, 25 k-points, spin-polarised, cell with vacuum): 21 s on 4 vCPUs (AMD EPYC).", "r²SCAN+rVV10 single point (10 atoms, 25 k-points, spin-polarised, cell with vacuum): 52 s on 16 vCPUs (AMD EPYC).", "Together these used 30 vCPU-minutes."]}}